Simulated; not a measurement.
{"formula": "Ti4Ir2N", "space_group": "Fd-3m", "property": "orbital make-up of the electronic states", "method": {"name": "r²SCAN, with Löwdin's projections of the states", "program": "our DFT code", "known_error": "In our tests on 61 crystals, our DFT code and VASP agreed within 0.05 eV on a centre and 1 point on a share nine times in ten, but another choice of orbitals often changes a share by 10 to 60% of itself, and typically moves a centre by 0.1 eV, or by 0.3 for an early metal's d and 0.7 for a metal's p."}, "notes": ["Our DFT code projects the states on free atoms' orbitals, made orthogonal by Löwdin's method, and our own script averages over energy, so counts and shares are approximate.", "A shell's centre is the mean energy of the middle 80% of its filled states, over all its element's atoms, and its marks are the means around their 10% and 90% points. Its count includes its share of the bonds, so a formally empty shell has one too.", "What a shell has below the lowest energy that is counted, as in the 2s bands of N, O and F, is left out, so its count can be short.", "Energies are from the Fermi level, and states are counted down to −12 eV. A shell may have gaps between its marks, so its centre is a mean and needn't be a level. Weight in a distant band can pull a mark far out, and the centre too.", "Densities of states are of both spins, and are converged to about 5%, except beside narrow peaks and in dips. Those at the Fermi level are averaged over about 0.1 eV, so beside a steep edge they take in its tail.", "The rest of the states lies in shells that aren't named, such as most elements' outer s, or in no orbital, as between the atoms. Most metals' empty p shells aren't projected on, so their neighbours' counts and shares take in part of that weight.", "These states are calculated without spin–orbit coupling, which would split Ir 5d."], "caution": "The crystal's structure or ground state is in some doubt; see the notes after the results.", "structure": {"origin_choice": 2, "cell": {"a": 11.602}, "sites": [["Ti", "16c", 0, 0, 0], ["Ti", "48f", 0.4431, 0.125, 0.125], ["Ir", "32e", 0.2132, 0.2132, 0.2132], ["N", "16d", 0.5, 0.5, 0.5]], "relaxed_in": "r²SCAN", "starting_structure": "a guess, made by putting other elements into another crystal's structure, and relaxing or resizing it with learned potentials"}, "values": {"filled_shells": {"Ti 3d": {"electrons_per_atom": 2.8, "centre_eV": -2.58, "lower_mark_eV": -5.3, "upper_mark_eV": -0.4}, "Ir 5d": {"electrons_per_atom": 7.9, "centre_eV": -3.53, "lower_mark_eV": -5.2, "upper_mark_eV": -1.9}, "N 2p": {"electrons_per_atom": 4.2, "centre_eV": -4.99, "lower_mark_eV": -6.2, "upper_mark_eV": -2.9}}, "states_at_the_fermi_level_per_eV_per_atom": 0.92, "mean_states_per_eV_per_atom_in_ranges_from_the_fermi_level": {"−1.5 to 0 eV": 0.57, "−0.3 to 0 eV": 0.58, "0 to 0.3 eV": 0.89, "0 to 1.5 eV": 0.94}, "shares_at_the_fermi_level_percent": {"Ti 3d": 71, "Ir 5d": 17, "N 2p": 1, "the rest": 11}, "states_at_the_fermi_level_per_eV_per_atom_of_its_element": {"Ti 3d": 1.15, "Ir 5d": 0.55, "N 2p": 0.054}}, "ground_state": {"method": "r²SCAN", "program": "our DFT code", "energy_above_hull_meV_per_atom": 23, "magnetic_order": "ferromagnetic", "kind_of_order_is_decided_in_this_method": false}, "notes_on_the_results": {"notes": ["Within 1.5 eV of the Fermi level the density of states, per eV and atom and averaged over about 0.1 eV, is highest (1.46) at +0.70 eV. Within 1.5 eV of the Fermi level it is lowest (0.29) at +0.35 eV.", "The remaining notes are on the crystal's structure and ground state.", "The magnetic order is undecided, since the lowest states are too close to rank with confidence. DFT often gives a metal weak moments that the real one lacks, so this one's may not be real."]}, "run_times": {"this_property": ["Our DFT code, r²SCAN single point with density of states (28 atoms, 6×6×6 k-mesh, 10×10×10 k-mesh for the density of states, spin-polarised): 2.9 min on 16 vCPUs (Intel Xeon)."]}}